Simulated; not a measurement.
{"material": "P4₂/mnm TaO₂(110) on P2₁/m Zn₃Mo₂O₉(10-2)", "family": "metals on semiconductors and insulators", "design": {"substrate": "Zn3Mo2O9", "film": "TaO2", "fit": 1}, "method": "One abrupt interface between two stoichiometric slabs in vacuum, at 0 K, with the film strained to the substrate. Indices are on the axes of each space group's standard setting. Each crystal was relaxed beforehand in r²SCAN+rVV10 in VASP. The learned potential PET-MAD ranked its faces and endings, and with D3 chose the arrangement, and but for magnetic metals and some other magnets set the film's thinning and inner displacements and each slab's far face, which DFT holds as they are. r²SCAN+rVV10 in our DFT code (PAW, 480 eV, dipole correction) relaxed up to 6 Å on each side of the interface, and the same atoms of each slab alone, for up to three pairs of endings. The values are those of the pair with the highest work of separation less the cost of its two cuts, which is the potential's less what the bare slabs gain in DFT. Band edges are those of the unstrained bulk crystals in HSE06, plus any spin–orbit shift from r²SCAN in VASP, lined up by the atoms' potentials in each slab's middle, and followed to the interface along any field there.", "check_against_measurements": {"summary": "The barriers were compared with published measurements on 249 pairs, whatever face was measured and with a pair's two barriers related by its measured gap, and were 0.45 eV off for electrons and 0.53 for holes (root mean square), with the largest misses on wide gaps. Their differences between two substrates under one metal beat predicting none, though for electrons only narrowly without the gaps of over 5 eV, but those between two metals on one substrate didn't: they were 0.44 eV off against 0.38, though 70% of those measured at 0.2 eV or more had the right sign. The works were compared with those of 62 pairs, mostly from liquid drops on ceramics or glass and then raised by 28% (the median by which the solid metals' calculated surface energies exceed their liquids' measured surface tensions), and were 0.76 J/m² too high on average, most of all on nitrides, SiC and diamond, and their differences were worse than predicting none (1.04 against 0.54 J/m²). The dipole is unchecked. Where two metals' barriers were calculated to differ by 0.65 eV or more, the measured difference was typically a third of that, so a ranking of metals is the calculation's, and may not hold in real contacts. The 25 electron barriers that were calculated at 0.6 eV or less, with 1.5 eV or more for holes, were 0.5 eV too low on average. About a fifth of the library was added after this comparison: most of its magnets, ordered alloys and semimetals, every crystal of over 24 atoms, and those with Pr, Nd or a noble gas. Eleven electron barriers with those metals, seven of them Cr's, were then 0.77 eV off, or 0.43 without Cr on BN, which was 2.2 eV too low. Three more were stopped unfinished.", "properties": {"electron barrier": {"bar": "missed, with an error in a change of substrate of 0.63 eV, against a bar of 0.40 and 1.31 for predicting no change", "least_change_taken_as_resolved": "0.65 eV"}, "hole barrier": {"bar": "missed, with an error in a change of substrate of 0.80 eV, against a bar of 0.40 and 1.71 for predicting no change", "least_change_taken_as_resolved": "0.8 eV"}}, "failed": {"a barrier's change between two metals on one substrate": "an error of 0.44 eV, against a bar of 0.40 and 0.38 for predicting no change", "work of separation": "an error in a change of 1.04 J/m², against a bar of 0.45 and 0.54 for predicting no change"}}, "known_limit": "Against measurements of liquid metals on crystals with a gap, this method's works of separation did worse than predicting no change. They are those of ideal, clean faces, and can be many times the measured ones, above all on diamond, SiC and nitrides.", "warnings": ["Only those faces of Zn₃Mo₂O₉ that have small cells were tried, so it may have one of lower energy.", "Nothing tests how far the two crystals would react in time, or whether this interface could be grown. Other faces, endings or oxygen contents can give very different values."], "caution": "Some of these results are doubtful; see the notes after them.", "substrate": {"formula": "Zn3Mo2O9", "space_group": "P2_1/m", "lattice_lengths_A": [7.721, 7.091, 8.348], "face": "(10-2)", "cells_in_the_ending": 1, "outer_planes_before_relaxing": "O₃, Zn at 0.4 Å, MoO at 1.1 Å, MoO₅ at 1.7 Å (the cut goes through a plane of ZnO₆, and leaves it partly filled, with O₃)", "on_the_relaxed_bare_face": "each element's outermost atom lies at a depth of 0.0 Å for O, 0.5 Å for Zn and 0.8 Å for Mo", "hse06_gap_eV": 4.4, "r2scan_rvv10_gap_without_spin_orbit_coupling_eV": 3.17, "spin_orbit_coupling_included": true, "bare_ionisation_energy_eV": 7.97, "bare_electron_affinity_eV": 3.57}, "film": {"formula": "TaO2", "space_group": "P4_2/mnm", "lattice_lengths_A": [4.948, 4.948, 2.853], "face": "(110)", "cells_in_the_ending": 1, "outer_planes_before_relaxing": "O, Ta₂O₂ at 1.5 Å", "on_the_relaxed_bare_face": "each element's outermost atom lies at a depth of 0.0 Å for O and 1.4 Å for Ta", "note": "The lattice lengths are the unstrained crystal's, and the bare levels the strained film's.", "bare_work_function_eV": 4.47}, "fit": "5 cells of TaO₂(110) on 1 of Zn₃Mo₂O₉(10-2), with [1-10] along [010], in 97.7 Å² and 260 atoms; the film is strained by +1.3% and −3.4% in the plane and +1.1% along its normal", "values": {"electron_barrier_eV": 0.88, "hole_barrier_eV": 3.53, "work_of_separation_J_per_m2": 1.33, "shortest_distance_across_A": 1.89, "interface_dipole_eV": 0.03}, "standard_errors": {}, "definitions": {"electron_barrier_eV": "The substrate's conduction edge less the Fermi level.", "hole_barrier_eV": "The Fermi level less the substrate's valence edge.", "work_of_separation_J_per_m2": "The energy to part the interface into two relaxed slabs, with the film still strained.", "shortest_distance_across_A": "The shortest distance between an atom of the substrate and one of the film.", "interface_dipole_eV": "How far joining raises the film's levels against the substrate's, from where a common vacuum level puts them."}, "search": ["the learned potential PET-MAD, with D3's dispersion, relaxed 32 placings, and has a work of separation of 1.44 J/m² for this one", "Zn₃Mo₂O₉ ends, before relaxing and in one cell of its face, in O₃, Zn at 0.4 Å, MoO at 1.1 Å, MoO₅ at 1.7 Å (the cut goes through a plane of ZnO₆, and leaves it partly filled, with O₃)", "TaO₂ ends, before relaxing and in one cell of its face, in O, Ta₂O₂ at 1.5 Å"], "other_endings": [], "bonding": "shortest distance across 1.89 Å (Ta–O, the film's atom first); contacts within 1.17 times their covalent radii and 0.7 Å of both atoms' shortest: Ta–O 5.1 per nm² at 1.89–2.31 Å, O–Zn 3.1 per nm² at 1.90–1.98 Å", "structure": {"cell_A": [[7.091, 0.0, 0.0], [0.0, 13.782, 0.0], [0.0, 0.0, 48.0]], "symbols": "O O O Zn Mo O Mo O O O O O Zn Zn Zn Zn O O O O O Mo O Mo Zn O O O O O O Zn Mo O Mo O O O O O Zn Zn Zn Zn O O O O O Mo O Mo Zn O O O O O O Zn Mo O Mo O O O O O Zn Zn Zn Zn O O O O O Mo O Mo Zn O O O O O O Zn Mo O Mo O O O O O Zn Zn Zn Zn O O O O O Mo O Mo Zn O O O O O O Zn Mo O Mo O O O O O Zn Zn Zn Zn O O O O O Mo O Mo Zn O O O O Ta Ta O O O O Ta Ta O O O O Ta Ta O O O O Ta Ta O O O O Ta Ta O O O O Ta Ta O O O O Ta Ta O O O O Ta Ta O O O O Ta Ta O O O O Ta Ta O O O O Ta Ta O O O O Ta Ta O O O O Ta Ta O O O O Ta Ta O O O O Ta Ta O O O O Ta Ta O O O O Ta Ta O O O O Ta Ta O O O O Ta Ta O O O O Ta Ta O O O", "substrate_atoms": 140, "positions_from_the_learned_potential_A": [[1.78, 5.53, 6.87], [0.22, 9.21, 6.91], [3.32, 9.2, 6.92], [5.31, 9.26, 7.35], [1.77, 9.64, 7.71], [1.77, 11.38, 7.92], [1.77, 4.7, 8.33], [5.31, 10.93, 8.3], [5.32, 7.66, 8.44], [1.77, 0.93, 8.55], [0.22, 3.72, 8.44], [3.33, 3.72, 8.45], [5.32, 3.9, 8.9], [3.45, 1.57, 9.03], [0.09, 1.56, 9.03], [1.77, 12.88, 9.13], [6.75, 13.19, 9.35], [3.89, 13.2, 9.35], [5.32, 2.02, 9.36], [1.77, 8.94, 9.33], [1.77, 5.91, 9.6], [5.32, 12.17, 9.55], [5.32, 5.36, 10.12], [5.32, 7.13, 10.11], [1.77, 7.54, 10.67], [1.77, 11.95, 10.9], [6.75, 7.73, 10.96], [3.89, 7.73, 10.96], [0.32, 1.89, 11.11], [3.23, 1.89, 11.12], [5.31, 11.39, 11.13], [5.32, 2.0, 11.34], [1.77, 2.42, 11.99], [1.77, 4.17, 12.04], [1.77, 11.23, 12.49], [5.32, 3.55, 12.52], [5.32, 0.52, 12.58], [1.77, 7.42, 12.65], [0.34, 10.19, 12.71], [3.2, 10.19, 12.71], [5.32, 10.49, 12.85], [3.55, 8.04, 13.1], [0.0, 8.04, 13.1], [1.77, 5.6, 13.34], [6.75, 5.89, 13.48], [3.89, 5.89, 13.48], [5.32, 8.66, 13.55], [1.77, 1.79, 13.62], [1.77, 12.53, 13.67], [5.32, 4.86, 13.7], [5.32, 11.92, 14.17], [5.32, 13.68, 14.22], [1.77, 0.28, 14.86], [1.77, 4.67, 15.05], [6.75, 0.47, 15.11], [3.89, 0.47, 15.11], [0.34, 8.34, 15.24], [3.21, 8.34, 15.24], [5.32, 4.14, 15.3], [5.32, 8.53, 15.49], [1.77, 8.91, 16.12], [1.77, 10.67, 16.17], [1.77, 3.95, 16.65], [5.32, 10.06, 16.67], [5.32, 7.02, 16.73], [1.77, 0.15, 16.8], [0.34, 2.92, 16.87], [3.2, 2.92, 16.87], [5.32, 3.21, 17.01], [3.55, 0.77, 17.25], [0.0, 0.77, 17.25], [1.77, 12.11, 17.5], [6.75, 12.4, 17.63], [3.89, 12.4, 17.63], [5.32, 1.39, 17.7], [1.77, 8.29, 17.77], [1.77, 5.26, 17.83], [5.32, 11.36, 17.86], [5.32, 4.65, 18.33], [5.32, 6.41, 18.38], [1.77, 6.79, 19.01], [1.77, 11.18, 19.2], [6.75, 6.98, 19.27], [3.89, 6.98, 19.27], [0.34, 1.06, 19.39], [3.21, 1.06, 19.39], [5.32, 10.64, 19.46], [5.32, 1.26, 19.65], [1.77, 1.63, 20.28], [1.77, 3.4, 20.33], [1.77, 10.46, 20.8], [5.32, 2.79, 20.83], [5.32, 13.53, 20.89], [1.77, 6.66, 20.96], [0.34, 9.43, 21.02], [3.2, 9.43, 21.02], [5.32, 9.72, 21.16], [3.55, 7.27, 21.41], [0.0, 7.27, 21.41], [1.77, 4.83, 21.65], [6.75, 5.12, 21.79], [3.89, 5.12, 21.79], [5.32, 7.89, 21.86], [1.77, 1.02, 21.93], [1.81, 11.76, 22.0], [5.31, 4.09, 22.04], [5.36, 11.17, 22.57], [5.35, 12.94, 22.54], [1.74, 13.32, 23.11], [1.64, 3.61, 23.31], [6.76, 13.59, 23.39], [3.97, 13.56, 23.49], [0.32, 7.37, 23.62], [3.11, 8.17, 23.28], [5.23, 3.5, 23.79], [5.26, 7.77, 23.74], [1.68, 8.33, 24.27], [1.23, 10.03, 24.44], [1.74, 3.11, 24.97], [5.55, 9.18, 24.97], [4.6, 6.12, 24.42], [1.77, 13.2, 25.03], [0.18, 2.11, 25.31], [3.1, 1.95, 25.11], [5.23, 2.2, 25.46], [3.53, 13.71, 25.49], [0.14, 0.17, 25.76], [1.57, 11.41, 25.66], [6.47, 11.96, 25.67], [3.68, 11.44, 25.42], [4.94, 0.5, 26.77], [2.2, 7.65, 25.81], [2.71, 4.49, 25.68], [5.23, 10.7, 25.77], [4.97, 3.45, 26.99], [5.23, 4.98, 25.6], [1.46, 5.92, 25.96], [7.03, 4.86, 25.44], [5.03, 6.04, 27.16], [5.04, 10.23, 27.53], [4.83, 0.49, 41.13], [1.31, 0.48, 39.5], [4.87, 1.87, 39.83], [6.95, 1.86, 39.97], [2.76, 1.86, 39.93], [4.84, 0.49, 38.32], [1.25, 0.49, 37.66], [4.81, 0.49, 36.16], [1.27, 1.87, 36.08], [3.27, 1.87, 36.24], [6.36, 1.87, 36.21], [1.27, 0.49, 34.6], [4.81, 0.49, 34.13], [1.26, 0.51, 32.57], [4.81, 1.85, 32.52], [6.82, 1.87, 32.58], [2.81, 1.87, 32.6], [4.8, 0.46, 30.96], [1.29, 0.5, 30.59], [4.87, 0.52, 28.73], [1.3, 1.69, 28.98], [3.3, 1.83, 28.92], [6.37, 1.86, 29.04], [1.07, 0.46, 27.5], [4.83, 3.25, 41.13], [1.31, 3.24, 39.5], [4.87, 4.62, 39.83], [6.95, 4.62, 39.97], [2.76, 4.62, 39.93], [4.84, 3.25, 38.32], [1.25, 3.25, 37.66], [4.81, 3.25, 36.16], [1.27, 4.63, 36.08], [3.27, 4.62, 36.24], [6.36, 4.62, 36.21], [1.27, 3.25, 34.6], [4.81, 3.25, 34.13], [1.27, 3.25, 32.57], [4.81, 4.58, 32.56], [6.82, 4.63, 32.57], [2.81, 4.63, 32.6], [4.79, 3.27, 31.0], [1.31, 3.17, 30.53], [4.84, 3.22, 28.91], [1.28, 4.53, 29.12], [3.32, 4.67, 29.08], [6.36, 4.65, 29.19], [1.3, 3.26, 27.75], [4.83, 6.0, 41.13], [1.31, 6.0, 39.5], [4.87, 7.38, 39.83], [6.95, 7.38, 39.97], [2.76, 7.38, 39.93], [4.84, 6.0, 38.32], [1.25, 6.01, 37.66], [4.81, 6.01, 36.16], [1.27, 7.38, 36.08], [3.27, 7.38, 36.24], [6.36, 7.38, 36.21], [1.27, 6.01, 34.6], [4.81, 6.01, 34.13], [1.27, 5.98, 32.57], [4.81, 7.39, 32.6], [6.84, 7.38, 32.58], [2.79, 7.38, 32.63], [4.78, 6.0, 31.1], [1.33, 6.02, 30.55], [4.85, 6.06, 29.04], [1.31, 7.48, 29.1], [3.33, 7.46, 28.99], [6.37, 7.44, 29.21], [1.2, 6.02, 27.87], [4.83, 8.76, 41.13], [1.31, 8.75, 39.5], [4.87, 10.14, 39.83], [6.95, 10.13, 39.97], [2.76, 10.13, 39.93], [4.84, 8.76, 38.32], [1.25, 8.76, 37.66], [4.81, 8.76, 36.16], [1.27, 10.14, 36.08], [3.27, 10.14, 36.24], [6.36, 10.14, 36.21], [1.27, 8.76, 34.6], [4.81, 8.76, 34.13], [1.27, 8.8, 32.58], [4.81, 10.07, 32.65], [6.8, 10.15, 32.58], [2.82, 10.15, 32.64], [4.76, 8.79, 31.07], [1.36, 8.76, 30.59], [4.88, 8.85, 29.17], [1.3, 10.33, 29.12], [3.27, 10.16, 29.26], [6.46, 10.2, 29.51], [1.1, 8.84, 27.86], [4.83, 11.52, 41.13], [1.31, 11.51, 39.5], [4.87, 12.89, 39.83], [6.95, 12.89, 39.97], [2.76, 12.89, 39.93], [4.84, 11.52, 38.32], [1.25, 11.52, 37.66], [4.81, 11.52, 36.16], [1.27, 12.9, 36.08], [3.27, 12.89, 36.24], [6.36, 12.89, 36.21], [1.27, 11.52, 34.6], [4.81, 11.52, 34.13], [1.27, 11.49, 32.6], [4.8, 13.01, 32.58], [6.82, 12.9, 32.61], [2.8, 12.92, 32.66], [4.74, 11.53, 31.17], [1.39, 11.65, 30.66], [4.87, 11.49, 29.28], [1.35, 12.9, 29.03], [3.37, 12.86, 28.87], [6.35, 12.84, 28.98], [1.36, 11.45, 27.55]], "relaxed_positions_A": [[1.78, 5.53, 6.87], [0.22, 9.21, 6.91], [3.32, 9.2, 6.92], [5.31, 9.26, 7.35], [1.77, 9.64, 7.71], [1.77, 11.38, 7.92], [1.77, 4.7, 8.33], [5.31, 10.93, 8.3], [5.32, 7.66, 8.44], [1.77, 0.93, 8.55], [0.22, 3.72, 8.44], [3.33, 3.72, 8.45], [5.32, 3.9, 8.9], [3.45, 1.57, 9.03], [0.09, 1.56, 9.03], [1.77, 12.88, 9.13], [6.75, 13.19, 9.35], [3.89, 13.2, 9.35], [5.32, 2.02, 9.36], [1.77, 8.94, 9.33], [1.77, 5.91, 9.6], [5.32, 12.17, 9.55], [5.32, 5.36, 10.12], [5.32, 7.13, 10.11], [1.77, 7.54, 10.67], [1.77, 11.95, 10.9], [6.75, 7.73, 10.96], [3.89, 7.73, 10.96], [0.32, 1.89, 11.11], [3.23, 1.89, 11.12], [5.31, 11.39, 11.13], [5.32, 2.0, 11.34], [1.77, 2.42, 11.99], [1.77, 4.17, 12.04], [1.77, 11.23, 12.49], [5.32, 3.55, 12.52], [5.32, 0.52, 12.58], [1.77, 7.42, 12.65], [0.34, 10.19, 12.71], [3.2, 10.19, 12.71], [5.32, 10.49, 12.85], [3.55, 8.04, 13.1], [0.0, 8.04, 13.1], [1.77, 5.6, 13.34], [6.75, 5.89, 13.48], [3.89, 5.89, 13.48], [5.32, 8.66, 13.55], [1.77, 1.79, 13.62], [1.77, 12.53, 13.67], [5.32, 4.86, 13.7], [5.32, 11.92, 14.17], [5.32, 13.68, 14.22], [1.77, 0.28, 14.86], [1.77, 4.67, 15.05], [6.75, 0.47, 15.11], [3.89, 0.47, 15.11], [0.34, 8.34, 15.24], [3.21, 8.34, 15.24], [5.32, 4.14, 15.3], [5.32, 8.53, 15.49], [1.77, 8.91, 16.12], [1.77, 10.67, 16.17], [1.77, 3.95, 16.65], [5.32, 10.06, 16.67], [5.32, 7.02, 16.73], [1.77, 0.15, 16.8], [0.34, 2.92, 16.87], [3.2, 2.92, 16.87], [5.32, 3.21, 17.01], [3.55, 0.77, 17.25], [0.0, 0.77, 17.25], [1.77, 12.11, 17.5], [6.75, 12.4, 17.63], [3.89, 12.4, 17.63], [5.32, 1.39, 17.7], [1.77, 8.29, 17.77], [1.77, 5.26, 17.83], [5.32, 11.36, 17.86], [5.32, 4.65, 18.33], [5.32, 6.41, 18.38], [1.77, 6.79, 19.01], [1.77, 11.18, 19.2], [6.75, 6.98, 19.27], [3.89, 6.98, 19.27], [0.34, 1.06, 19.39], [3.21, 1.06, 19.39], [5.32, 10.64, 19.46], [5.32, 1.26, 19.65], [1.77, 1.63, 20.28], [1.77, 3.4, 20.33], [1.77, 10.46, 20.8], [5.32, 2.79, 20.83], [5.32, 13.53, 20.89], [1.77, 6.66, 20.96], [0.34, 9.43, 21.02], [3.2, 9.43, 21.02], [5.32, 9.72, 21.16], [3.55, 7.27, 21.41], [0.0, 7.27, 21.41], [1.77, 4.83, 21.65], [6.75, 5.12, 21.79], [3.89, 5.12, 21.79], [5.32, 7.89, 21.86], [1.77, 1.02, 21.93], [1.81, 11.76, 21.98], [5.32, 4.09, 22.03], [5.36, 11.16, 22.52], [5.36, 12.94, 22.54], [1.78, 13.31, 23.15], [1.61, 3.61, 23.28], [6.78, 13.54, 23.36], [3.97, 13.52, 23.52], [0.3, 7.38, 23.57], [3.09, 8.08, 23.28], [5.32, 3.5, 23.72], [5.23, 7.69, 23.77], [1.66, 8.29, 24.27], [1.27, 10.0, 24.45], [1.71, 3.08, 24.94], [5.53, 9.24, 24.87], [4.61, 6.06, 24.49], [1.77, 13.15, 25.05], [0.16, 2.05, 25.34], [3.06, 1.9, 25.06], [5.19, 2.22, 25.66], [3.5, 13.72, 25.59], [0.18, 0.14, 25.86], [1.58, 11.36, 25.73], [6.47, 11.94, 25.74], [3.69, 11.41, 25.53], [4.92, 0.52, 26.83], [2.12, 7.59, 25.81], [2.76, 4.38, 25.68], [5.24, 10.66, 25.84], [5.04, 3.51, 27.18], [5.31, 4.89, 25.64], [1.59, 5.81, 26.09], [7.12, 4.78, 25.5], [5.07, 5.99, 27.19], [5.1, 10.04, 27.55], [4.89, 0.5, 41.21], [1.37, 0.5, 39.58], [4.93, 1.88, 39.91], [7.02, 1.88, 40.05], [2.82, 1.88, 40.01], [4.91, 0.5, 38.4], [1.31, 0.51, 37.74], [4.88, 0.51, 36.24], [1.33, 1.88, 36.16], [3.33, 1.88, 36.31], [6.42, 1.88, 36.29], [1.33, 0.51, 34.68], [4.88, 0.51, 34.21], [1.33, 0.53, 32.66], [4.87, 1.86, 32.62], [6.88, 1.89, 32.66], [2.86, 1.88, 32.67], [4.86, 0.47, 31.02], [1.35, 0.47, 30.67], [4.91, 0.56, 28.86], [1.35, 1.67, 29.06], [3.35, 1.84, 29.06], [6.43, 1.85, 29.15], [1.18, 0.45, 27.55], [4.89, 3.26, 41.21], [1.37, 3.25, 39.58], [4.93, 4.64, 39.91], [7.02, 4.63, 40.05], [2.82, 4.63, 40.01], [4.91, 3.26, 38.4], [1.31, 3.26, 37.74], [4.88, 3.26, 36.24], [1.33, 4.64, 36.16], [3.33, 4.64, 36.31], [6.42, 4.64, 36.29], [1.33, 3.26, 34.68], [4.88, 3.26, 34.21], [1.33, 3.28, 32.66], [4.87, 4.64, 32.66], [6.87, 4.65, 32.67], [2.88, 4.64, 32.69], [4.87, 3.29, 31.14], [1.36, 3.14, 30.61], [4.9, 3.24, 29.06], [1.35, 4.51, 29.23], [3.35, 4.68, 29.2], [6.44, 4.67, 29.3], [1.33, 3.25, 27.84], [4.89, 6.02, 41.21], [1.37, 6.01, 39.58], [4.93, 7.39, 39.91], [7.02, 7.39, 40.05], [2.82, 7.39, 40.01], [4.91, 6.02, 38.4], [1.31, 6.02, 37.74], [4.88, 6.02, 36.24], [1.33, 7.4, 36.16], [3.33, 7.39, 36.31], [6.42, 7.39, 36.29], [1.33, 6.02, 34.68], [4.88, 6.02, 34.21], [1.33, 5.98, 32.65], [4.88, 7.38, 32.68], [6.9, 7.4, 32.66], [2.86, 7.4, 32.69], [4.86, 6.01, 31.15], [1.38, 6.04, 30.63], [4.92, 6.0, 29.07], [1.36, 7.48, 29.17], [3.41, 7.44, 29.08], [6.41, 7.44, 29.23], [1.29, 6.0, 27.96], [4.89, 8.77, 41.21], [1.37, 8.76, 39.58], [4.93, 10.15, 39.91], [7.02, 10.15, 40.05], [2.82, 10.15, 40.01], [4.91, 8.77, 38.4], [1.31, 8.78, 37.74], [4.88, 8.78, 36.24], [1.33, 10.15, 36.16], [3.33, 10.15, 36.31], [6.42, 10.15, 36.29], [1.33, 8.78, 34.68], [4.88, 8.78, 34.21], [1.34, 8.79, 32.67], [4.88, 10.11, 32.75], [6.88, 10.15, 32.63], [2.88, 10.15, 32.68], [4.84, 8.81, 31.17], [1.41, 8.77, 30.65], [4.91, 8.85, 29.27], [1.34, 10.33, 29.19], [3.32, 10.17, 29.34], [6.5, 10.2, 29.56], [1.22, 8.84, 27.91], [4.89, 11.53, 41.21], [1.37, 11.52, 39.58], [4.93, 12.91, 39.91], [7.02, 12.9, 40.05], [2.82, 12.9, 40.01], [4.91, 11.53, 38.4], [1.31, 11.53, 37.74], [4.88, 11.53, 36.24], [1.33, 12.91, 36.16], [3.33, 12.91, 36.31], [6.42, 12.91, 36.29], [1.33, 11.53, 34.68], [4.88, 11.53, 34.21], [1.34, 11.51, 32.68], [4.87, 13.02, 32.66], [6.89, 12.9, 32.67], [2.86, 12.91, 32.71], [4.82, 11.53, 31.24], [1.42, 11.64, 30.72], [4.91, 11.45, 29.37], [1.38, 12.9, 29.11], [3.46, 12.86, 28.92], [6.35, 12.85, 28.99], [1.41, 11.46, 27.62]], "largest_force_eV_per_A": 0.077}, "notes_on_the_results": {"warnings": ["Zn₃Mo₂O₉'s bare levels, and so the dipole, are those of its partly filled plane, and may be far from a real surface's. So may the line-up, where the crystals hardly bond.", "The joined cell has rearranged, moving an atom of O in Zn₃Mo₂O₉ by 2.6 Å, and another search could end elsewhere."]}, "run_times": ["structure search with the learned potential PET-MAD and D3 (260 atoms): 757 s on 16 vCPUs (Intel Xeon).", "r²SCAN+rVV10 potentials and edges of a bulk crystal in our DFT code (28 atoms): 9 s on 16 vCPUs (AMD EPYC).", "HSE06 band edges of a bulk crystal in our DFT code (28 atoms): 12 s on 60 vCPUs (AMD EPYC).", "r²SCAN+rVV10 relaxation of a slab in our DFT code, 3 runs (120 to 260 atoms): 99 to 1,701 s each on 16 vCPUs (AMD EPYC, Intel Xeon).", "r²SCAN+rVV10 single point of a slab in our DFT code (260 atoms): 355 s on 60 vCPUs (Intel Xeon).", "r²SCAN+rVV10 single point of a slab in our DFT code, 2 runs (120 to 140 atoms): 141 to 200 s each on 16 vCPUs (AMD EPYC, Intel Xeon)."]}